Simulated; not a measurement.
{"material": "amorphous Si₇₉Al₁₄La₇ oxide", "family": "silicate, aluminate and oxynitride glasses", "design": {"Al": 14, "Mg": 0, "Sr": 0, "La": 7, "Y": 0, "Sc": 0, "Ta": 0, "Ti": 0, "nitrogen": 0}, "nominal_atomic_percent": {"Si": 27.29, "Al": 4.84, "La": 2.42, "O": 65.46}, "method": "One small cell of this glass, which a learned potential quenched from the melt. r²SCAN in the DFT code relaxed the atoms without spin, in a cell whose volume the potential had set, and HSE06 was run on the result. A gap lies between a cell's highest filled and lowest empty levels at Γ, so tail and defect states count. The formation energy is from the elements' crystals and O₂ and N₂ molecules, with no correction. The quench is many orders of magnitude faster than any real melt's, and the glass has no hydrogen or pores, so a deposited film may be denser or lighter. This composition may crystallise or unmix when it is really melted.", "check_against_measurements": "None of these values has been checked against measurements.", "atoms_in_the_cell": {"Al": 4, "La": 2, "O": 53, "Si": 22}, "shows_crystalline_order": false, "formation_energy_ev_per_atom": -2.991, "r2scan_gap_ev": 4.866, "hse06_gap_ev": 6.14, "relaxation": {"converged": true, "steps": 7, "energy_change_ev": -0.074, "largest_force_left_ev_per_angstrom": 0.04}, "structure_from_the_learned_potential": {"cubic_cell_side_angstrom": 10.656, "positions_angstrom": {"Al": [[0.082, 3.631, 4.178], [0.895, 4.794, 1.479], [3.358, 3.401, 0.195], [10.109, 7.721, 1.938]], "La": [[2.345, 3.022, 6.553], [1.246, 9.624, 3.976]], "O": [[3.927, 4.293, 5.723], [5.803, 6.35, 5.634], [1.808, 6.948, 9.358], [7.896, 10.326, 5.555], [10.414, 9.461, 1.79], [0.192, 7.377, 3.535], [5.81, 6.748, 1.726], [4.228, 4.673, 0.941], [1.686, 9.202, 0.149], [0.471, 2.465, 8.556], [10.529, 0.457, 10.188], [6.905, 1.992, 5.536], [7.389, 6.503, 8.543], [2.021, 3.245, 1.444], [3.421, 9.773, 3.33], [8.449, 2.723, 0.747], [10.39, 9.578, 5.547], [5.776, 0.239, 3.871], [2.577, 3.749, 9.326], [8.615, 2.052, 9.003], [4.59, 10.441, 9.057], [7.446, 4.463, 5.076], [9.554, 2.898, 5.216], [0.283, 4.42, 10.527], [3.165, 1.076, 7.145], [0.88, 4.924, 7.915], [0.733, 5.054, 4.995], [7.962, 2.693, 3.235], [8.55, 8.78, 7.512], [9.9, 6.818, 8.507], [8.467, 6.561, 6.19], [1.373, 2.413, 3.903], [1.854, 5.487, 2.79], [0.674, 6.841, 0.968], [3.685, 1.627, 2.83], [6.976, 4.056, 9.691], [10.116, 4.047, 2.496], [5.027, 10.573, 1.241], [3.339, 9.13, 6.848], [5.313, 6.226, 9.886], [5.486, 10.612, 6.54], [1.23, 7.478, 6.972], [7.513, 6.778, 3.763], [3.678, 6.536, 7.051], [3.376, 7.217, 0.761], [9.817, 0.368, 7.557], [7.674, 4.936, 1.879], [6.412, 1.43, 10.191], [2.404, 7.335, 4.82], [5.541, 4.778, 7.712], [1.358, 0.729, 1.803], [3.869, 1.812, 10.61], [8.494, 7.381, 1.496]], "Si": [[7.534, 2.579, 10.065], [1.927, 7.574, 0.169], [4.138, 10.483, 7.45], [0.781, 6.546, 8.19], [2.146, 2.01, 2.507], [4.741, 5.445, 6.468], [0.981, 3.895, 9.209], [1.313, 6.278, 4.07], [7.978, 2.973, 4.848], [6.474, 0.425, 5.347], [0.646, 10.331, 0.73], [2.746, 7.675, 6.431], [6.328, 5.372, 8.989], [10.008, 1.283, 8.848], [4.511, 0.166, 2.805], [4.968, 0.684, 10.417], [8.538, 3.614, 2.061], [4.66, 6.193, 0.71], [8.557, 7.187, 7.688], [9.167, 9.929, 6.515], [7.347, 6.501, 2.174], [7.323, 6.052, 5.173]]}}, "structure_relaxed_by_dft": {"cubic_cell_side_angstrom": 10.656, "positions_angstrom": {"Al": [[0.086, 3.615, 4.176], [0.874, 4.784, 1.477], [3.355, 3.402, 0.165], [10.094, 7.715, 1.946]], "La": [[2.365, 3.004, 6.541], [1.258, 9.59, 3.96]], "O": [[3.986, 4.228, 5.774], [5.831, 6.317, 5.683], [1.821, 6.936, 9.365], [7.905, 10.356, 5.522], [10.428, 9.448, 1.796], [0.188, 7.354, 3.541], [5.788, 6.743, 1.777], [4.237, 4.669, 0.914], [1.703, 9.209, 0.144], [0.462, 2.468, 8.588], [10.525, 0.435, 10.185], [6.905, 2.005, 5.567], [7.414, 6.517, 8.55], [1.998, 3.242, 1.397], [3.422, 9.792, 3.316], [8.423, 2.706, 0.775], [10.392, 9.62, 5.544], [5.779, 0.288, 3.843], [2.563, 3.793, 9.304], [8.598, 2.054, 9.024], [4.591, 10.444, 9.019], [7.515, 4.463, 5.095], [9.582, 2.859, 5.227], [0.253, 4.446, 10.524], [3.149, 1.033, 7.081], [0.816, 4.941, 7.925], [0.762, 5.031, 4.995], [7.965, 2.664, 3.266], [8.52, 8.822, 7.497], [9.911, 6.913, 8.528], [8.498, 6.585, 6.203], [1.377, 2.403, 3.866], [1.849, 5.46, 2.774], [0.674, 6.866, 0.976], [3.685, 1.641, 2.775], [6.999, 4.089, 9.735], [10.093, 4.055, 2.507], [5.01, 10.585, 1.207], [3.361, 9.094, 6.811], [5.351, 6.271, 9.919], [5.484, 10.607, 6.501], [1.247, 7.461, 6.963], [7.519, 6.78, 3.79], [3.674, 6.485, 7.044], [3.375, 7.211, 0.774], [9.802, 0.396, 7.552], [7.63, 4.921, 1.919], [6.362, 1.479, 10.179], [2.417, 7.311, 4.807], [5.545, 4.771, 7.774], [1.366, 0.713, 1.793], [3.808, 1.795, 10.543], [8.485, 7.346, 1.505]], "Si": [[7.519, 2.593, 10.085], [1.926, 7.581, 0.177], [4.145, 10.465, 7.412], [0.773, 6.562, 8.2], [2.148, 2.013, 2.463], [4.772, 5.41, 6.507], [0.959, 3.913, 9.21], [1.319, 6.257, 4.061], [8.002, 2.954, 4.871], [6.475, 0.445, 5.321], [0.649, 10.32, 0.73], [2.763, 7.638, 6.42], [6.354, 5.399, 9.02], [9.999, 1.286, 8.863], [4.512, 0.176, 2.776], [4.937, 0.691, 10.389], [8.505, 3.604, 2.086], [4.666, 6.2, 0.726], [8.564, 7.226, 7.689], [9.159, 9.958, 6.501], [7.328, 6.493, 2.209], [7.349, 6.049, 5.201]]}}, "run_times": ["a learned potential's quench at 7 K/ps in LAMMPS, 4 melts to a run, 4 runs (400 to 402 atoms): 3,209 to 4,196 s each on 4 vCPUs (AMD EPYC, Intel Xeon).", "a learned potential's quench of 6 small cells in LAMMPS (81 atoms): 225 s on 4 vCPUs (AMD EPYC).", "r²SCAN relaxation, 6 runs (81 atoms): 45 to 60 s each on 16 vCPUs (AMD EPYC, Intel Xeon).", "r²SCAN single point, 6 runs (81 atoms): 5 to 12 s each on 16 vCPUs (AMD EPYC, Intel Xeon).", "HSE06 single point, 6 runs (81 atoms): 14 to 34 s each on 16 vCPUs (AMD EPYC, Intel Xeon)."]}